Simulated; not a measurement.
{"step": "HI* + O* → OH* + I*", "face": "δ-Ni₂Si(100)", "method": "r²SCAN+rVV10 single points in two plane-wave PAW programs, our DFT code and VASP 6.6.1 (at 600 eV, mostly on its GW or hard potentials, with real-space projectors and from a rough start in RPBE), on a saddle and the minima on its two sides, as rev-vdW-DF2 made them from a learned potential's path. They share the slab of 72 atoms, the k-mesh and the smearing. Both values are without spin, so that they can be compared. rev-vdW-DF2 found no moment at the saddle, though r²SCAN may have a lower, magnetic state. The minima needn't be the lowest states of the reactants and products, and a star marks what is adsorbed. This tests the programs, and says nothing of the functional's own error.", "bonded": {"before": "I to 1 Ni; O to 2 Ni and 1 Si", "top": "I to 1 Ni; O to 2 Ni and 1 Si", "after": "I to 2 Ni; O to 2 Ni and 1 Si"}, "top_above_the_minimum_before_it_eV": {"our DFT code": 0.065, "VASP": 0.064, "difference": "0.001 eV, of values near zero"}, "top_above_the_minimum_after_it_eV": {"our DFT code": 1.028, "VASP": 1.017, "difference": "0.011 eV, 1.1% of their mean size"}, "run_times": ["r²SCAN+rVV10 single point on a slab in our DFT code, with a search for lower electronic states, 3 runs (75 atoms): 116 to 186 s each on 16 vCPUs (AMD EPYC, Intel Xeon)."]}